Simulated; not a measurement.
{"material": "amorphous Si₁₆Sb₈Se₇₆", "family": "chalcogenide glasses", "design": {"Ge": 0, "As": 0, "Sb": 8, "Si": 16, "Ga": 0, "chalcogens": {"Se": 100}}, "nominal_atomic_percent": {"Si": 16, "Sb": 8, "Se": 76.0}, "method": "One small cell of this glass. Two learned potentials were used, both NEPs fitted to r²SCAN-D3. The second is the first, fitted further with 1,739 structures of Sb with S, Se or Te. The second quenched this cell from the melt, at the density of its own larger glasses. The first's quench, which is also among the runs, only gave the glass's own record its density. r²SCAN-D3 in the DFT code relaxed the atoms without spin, with the volume held, and HSE06 was run on the result. A gap lies between a cell's highest filled and lowest empty levels at Γ. The gap without tail states leaves about four orbitals per hundred atoms out of each band. The formation energy is from the elements' crystals, with no correction. The quench is many orders of magnitude faster than any real melt's, and the glass has no hydrogen or pores, so a deposited film may be denser or lighter. This composition may crystallise or unmix when it is really melted. The potentials' structures are approximate, which can leave the gaps a little too narrow, and the second's haven't been compared with measurements. No glass with Sb and without Ge was compared with measurements.", "check_against_measurements": "None of these values has been checked against measurements.", "atoms_in_the_cell": {"Sb": 6, "Se": 61, "Si": 13}, "shows_crystalline_order": false, "formation_energy_ev_per_atom": -0.209, "r2scan_gap_ev": null, "r2scan_gap_without_tail_states_ev": 1.882, "hse06_gap_ev": null, "hse06_gap_without_tail_states_ev": 2.432, "relaxation": {"converged": true, "largest_force_left_ev_per_angstrom": 0.047}, "structure_from_the_learned_potential": {"cubic_cell_side_angstrom": 13.6, "positions_angstrom": {"Sb": [[7.842, 7.613, 3.511], [6.707, 0.352, 5.389], [11.709, 6.976, 6.19], [1.144, 6.938, 3.535], [2.754, 9.817, 12.886], [7.545, 3.789, 3.437]], "Se": [[8.389, 5.726, 5.16], [13.516, 8.528, 5.164], [4.75, 9.331, 11.299], [2.967, 8.171, 6.569], [3.715, 12.221, 13.118], [5.014, 7.092, 6.512], [8.685, 1.615, 4.281], [0.091, 9.174, 9.51], [3.93, 2.693, 12.586], [0.694, 3.608, 0.427], [10.102, 11.31, 1.042], [2.994, 6.268, 12.351], [0.973, 11.246, 10.154], [13.072, 6.283, 8.379], [1.891, 0.727, 2.386], [6.901, 0.442, 13.176], [10.302, 1.482, 12.257], [11.768, 4.462, 11.263], [0.357, 12.738, 8.471], [10.922, 11.256, 11.07], [10.303, 2.644, 8.384], [10.301, 8.506, 3.375], [11.783, 0.724, 2.553], [0.892, 3.261, 4.775], [2.958, 5.442, 9.074], [5.413, 1.059, 9.988], [12.433, 2.419, 7.447], [7.327, 11.983, 12.057], [1.722, 5.319, 5.497], [4.659, 12.515, 9.423], [8.955, 0.935, 0.483], [10.595, 9.199, 7.082], [12.213, 3.376, 5.313], [6.249, 3.185, 0.991], [7.387, 9.489, 5.24], [10.007, 12.081, 4.845], [2.167, 1.405, 11.719], [5.934, 2.56, 6.571], [8.033, 13.062, 7.712], [6.6, 6.883, 0.062], [1.105, 2.637, 10.055], [3.064, 0.212, 6.025], [7.598, 1.185, 9.165], [3.865, 8.774, 1.428], [12.574, 5.721, 2.74], [5.175, 5.931, 8.564], [3.029, 10.977, 3.864], [13.29, 5.729, 0.533], [5.214, 3.606, 4.621], [12.639, 8.95, 13.141], [2.79, 3.163, 8.519], [7.775, 4.17, 11.344], [13.219, 11.139, 3.076], [3.7, 10.284, 7.442], [9.632, 4.907, 8.186], [5.313, 0.222, 2.96], [0.276, 11.445, 6.514], [3.805, 5.059, 1.985], [10.219, 7.771, 10.412], [13.543, 12.682, 13.285], [9.621, 4.736, 0.692]], "Si": [[9.829, 3.724, 12.247], [2.506, 11.597, 6.001], [7.453, 4.747, 13.542], [9.635, 9.826, 5.114], [0.022, 13.084, 1.96], [11.173, 12.152, 2.892], [11.933, 9.204, 10.972], [2.792, 4.389, 0.029], [11.847, 11.114, 13.15], [3.335, 13.237, 3.824], [5.142, 11.563, 11.47], [11.194, 5.873, 9.586], [4.344, 6.75, 0.525]]}}, "structure_relaxed_by_dft": {"cubic_cell_side_angstrom": 13.6, "positions_angstrom": {"Sb": [[7.615, 7.911, 3.652], [6.693, 0.693, 5.258], [11.47, 7.141, 6.275], [1.089, 6.763, 3.64], [3.078, 9.67, 12.737], [7.419, 4.003, 3.196]], "Se": [[7.953, 5.821, 5.126], [13.501, 8.39, 5.241], [5.186, 9.319, 11.249], [2.908, 8.221, 7.251], [3.984, 12.017, 13.383], [4.231, 7.022, 5.81], [8.655, 1.885, 4.141], [0.353, 9.121, 9.796], [3.532, 2.313, 12.438], [0.261, 3.543, 13.501], [10.341, 11.366, 1.264], [2.927, 6.066, 12.165], [1.401, 11.116, 10.523], [12.91, 6.536, 8.443], [2.303, 0.606, 2.584], [7.11, 0.547, 13.266], [10.489, 1.584, 12.268], [11.608, 4.32, 10.795], [0.794, 12.664, 8.765], [11.311, 11.39, 11.355], [9.203, 3.711, 7.818], [10.168, 8.553, 3.627], [12.072, 0.75, 2.924], [0.179, 3.072, 4.703], [4.083, 4.942, 9.046], [5.949, 1.073, 9.834], [11.319, 3.056, 7.28], [7.647, 11.882, 12.236], [1.519, 4.842, 5.416], [4.738, 12.704, 9.841], [9.174, 1.018, 0.542], [10.678, 9.446, 7.247], [11.582, 3.796, 4.99], [6.008, 2.929, 0.693], [7.321, 9.666, 5.546], [10.067, 12.175, 4.912], [1.636, 1.479, 11.223], [5.686, 2.88, 6.327], [7.424, 12.608, 7.163], [6.403, 6.587, 0.171], [1.133, 3.08, 9.583], [3.43, 13.561, 6.203], [8.032, 0.453, 8.826], [3.805, 8.517, 1.412], [12.506, 5.844, 2.592], [5.518, 5.617, 7.386], [3.126, 10.687, 4.176], [13.078, 5.732, 0.346], [5.022, 3.545, 4.2], [13.037, 9.171, 13.483], [2.961, 2.988, 8.157], [7.71, 4.028, 11.091], [13.487, 11.157, 3.263], [4.059, 10.22, 7.818], [9.211, 6.065, 8.358], [5.659, 13.262, 3.143], [0.531, 11.309, 6.899], [3.247, 4.827, 1.787], [10.413, 7.949, 11.026], [0.175, 12.893, 13.578], [9.418, 4.823, 0.394]], "Si": [[9.785, 3.735, 12.023], [2.758, 11.371, 6.344], [7.231, 4.501, 13.288], [9.583, 9.949, 5.33], [0.297, 13.15, 2.243], [11.417, 12.15, 3.101], [12.235, 9.307, 11.328], [2.449, 4.134, 13.35], [12.142, 11.288, 13.471], [3.568, 12.914, 4.007], [5.517, 11.522, 11.732], [11.063, 6.221, 9.7], [4.131, 6.497, 0.474]]}}, "notes_on_the_results": {"why_null": "Values of r2scan_gap_ev and hse06_gap_ev that aren't known to be sound are left out."}, "run_times": ["the first learned potential's quench at 0.5 K/ps in LAMMPS, 4 melts to a run, 4 runs (400 atoms): 4,606 to 7,024 s each on 4 vCPUs (AMD EPYC).", "the second learned potential's quench at 0.5 K/ps in LAMMPS, 16 melts to a run: 7,184 s on 16 vCPUs (AMD EPYC).", "the second learned potential's quench of small cells in LAMMPS, 6 cells to a run: 99 s on 8 vCPUs (Intel Xeon).", "r²SCAN-D3 relaxation of the atoms in the DFT code, 6 cells to a run: 476 s on 16 vCPUs (Intel Xeon).", "HSE06 single point, 6 cells to a run: 256 s on 16 vCPUs (Intel Xeon).", "r²SCAN-D3 single point, 6 cells to a run: 144 s on 16 vCPUs (Intel Xeon)."]}